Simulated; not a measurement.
{"formula": "Ti4GaAs", "space_group": "P4/mcc", "property": "orbital make-up of the electronic states", "method": {"name": "r²SCAN, with Löwdin's projections of the states", "program": "our DFT code", "known_error": "In our tests on 61 crystals, our DFT code and VASP agreed within 0.05 eV on a centre and 1 point on a share nine times in ten, but another choice of orbitals often changes a share by 10 to 60% of itself, and typically moves a centre by 0.1 eV, or by 0.3 for an early metal's d and 0.7 for a metal's p."}, "notes": ["Our DFT code projects the states on free atoms' orbitals, made orthogonal by Löwdin's method, and our own script averages over energy, so counts and shares are approximate.", "A shell's centre is the mean energy of the middle 80% of its filled states, over all its element's atoms, and its marks are the means around their 10% and 90% points. Its count includes its share of the bonds, so a formally empty shell has one too.", "Energies are from the Fermi level, and states are counted down to −17 eV. A shell may have gaps between its marks, so its centre is a mean and needn't be a level. Weight in a distant band can pull a mark far out, and the centre too.", "Densities of states are of both spins, and are converged to about 5%, except beside narrow peaks and in dips. Those at the Fermi level are averaged over about 0.1 eV, so beside a steep edge they take in its tail.", "The rest of the states lies in shells that aren't named, such as most elements' outer s, or in no orbital, as between the atoms. Most metals' empty p shells aren't projected on, so their neighbours' counts and shares take in part of that weight."], "values": {"filled_shells": {"Ti 3d": {"electrons_per_atom": 3.0, "centre_eV": -1.22, "lower_mark_eV": -4.0, "upper_mark_eV": -0.3}, "Ga 4s": {"electrons_per_atom": 1.1, "centre_eV": -6.8, "lower_mark_eV": -8.8, "upper_mark_eV": -2.8}, "Ga 4p": {"electrons_per_atom": 2.7, "centre_eV": -2.6, "lower_mark_eV": -6.4, "upper_mark_eV": -0.7}, "As 4s": {"electrons_per_atom": 1.5, "centre_eV": -12.3, "lower_mark_eV": -14.4, "upper_mark_eV": -6.7}, "As 4p": {"electrons_per_atom": 3.7, "centre_eV": -4.6, "lower_mark_eV": -7.9, "upper_mark_eV": -2.3}}, "states_at_the_fermi_level_per_eV_per_atom": 0.47, "mean_states_per_eV_per_atom_in_ranges_from_the_fermi_level": {"−1.5 to 0 eV": 1.17, "−0.3 to 0 eV": 0.65, "0 to 0.3 eV": 0.48, "0 to 1.5 eV": 0.81}, "shares_at_the_fermi_level_percent": {"Ti 3d": 85, "Ga 4p": 5, "As 4p": 3, "the rest": 7}, "states_at_the_fermi_level_per_eV_per_atom_of_its_element": {"Ti 3d": 0.6, "Ga 4s": 0.01, "Ga 4p": 0.15, "As 4s": 0.01, "As 4p": 0.076}}, "structure": {"cell": {"a": 6.161, "c": 5.108}, "sites": [["Ti", "8m", 0.1531, 0.3501, 0], ["Ga", "2a", 0, 0, 0.25], ["As", "2c", 0.5, 0.5, 0.25]], "relaxed_in": "r²SCAN", "starting_structure": "a guess, made by putting other elements into a structure that a learned potential had relaxed, and scaling its cell"}, "ground_state": {"method": "r²SCAN", "program": "our DFT code", "energy_above_hull_meV_per_atom": 100, "magnetic_order": "none"}, "notes_on_the_results": {"notes": ["Within 1.5 eV of the Fermi level the density of states, per eV and atom and averaged over about 0.1 eV, is highest (1.63) at −1.00 eV. It stays above half of that from −1.38 to −0.23 eV. Within 1.5 eV of the Fermi level it is lowest (0.46) at +0.10 eV."]}, "run_times": {"this_property": ["Our DFT code, r²SCAN single point with density of states (12 atoms, 252 k-points, 1,573-point k-mesh for the density of states): 33 s on 16 vCPUs (Intel Xeon)."]}}